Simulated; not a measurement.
{"formula": "LiPd2Al4", "space_group": "R-3m", "property": "Bader charges", "method": {"name": "r²SCAN, with Bader's analysis of the density", "program": "our DFT code", "known_error": "In our tests on over 100 crystals, our DFT code's and VASP's mean charges of an element differed by 0.01 e in the median, and by about 0.3 e at most, in perchlorates, where our DFT code's match a calculation with all the electrons."}, "notes": ["A Bader charge is not an oxidation state: in a salt it's usually smaller, and in an alloy it also counts how the atoms share the space.", "Our own script averages the atoms' charges, and gives any maximum of the density on a bond between two like atoms of a non-metal or metalloid to those atoms.", "Electrons between the atoms, as in an electride, count as an atom's unless the density has a maximum there."], "structure": {"cell": {"a": 4.251, "c": 20.533}, "sites": [["Li", "3a", 0, 0, 0], ["Pd", "6c", 0, 0, 0.2527], ["Al", "6c", 0, 0, 0.1291], ["Al", "6c", 0, 0, 0.3826]], "relaxed_in": "r²SCAN", "starting_structure": "a guess, made by putting other elements into another crystal's structure, and relaxing or resizing it with learned potentials"}, "values": {"mean_charges_e": {"Li": 0.84, "Pd": -3.47, "Al": 1.53}, "mean_basin_volumes_Å3": {"Li": 3.1, "Pd": 33.2, "Al": 9.4}}, "ground_state": {"method": "r²SCAN", "program": "our DFT code", "energy_above_hull_meV_per_atom": 0, "magnetic_order": "none"}, "run_times": {"this_property": ["Our DFT code, r²SCAN single point with Bader charges (7 atoms, 864 k-points): 20 s on 4 vCPUs (Intel Xeon)."]}}